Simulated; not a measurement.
{"formula": "MgNbNi6", "space_group": "P4/mmm", "property": "plasma frequency and Fermi velocity", "method": {"name": "r²SCAN", "program": "The DFT code and BoltzTraP2 26.3.1", "known_error": "In our tests on 28 metals, its plasma frequencies missed the measured ones by 13% in the median and were mostly too high, most of all in the magnets Fe and FeSn, at 1.7 and 2.6 times the measured."}, "notes": ["BoltzTraP2 interpolated the bands from 500 irreducible k-points. The sums over the Fermi surface are at 300 K, without spin–orbit coupling. The plasma frequency is Drude's, unscreened. All electrons are taken to have one mean free path λ, which isn't calculated. Correlations that make electrons heavier are left out.", "These are the figures of the magnetic order that is given, and can change much with that order."], "caution": "The crystal's structure or ground state is in some doubt; see the notes after the results.", "structure": {"cell": {"a": 3.636, "c": 7.159}, "sites": [["Mg", "1a", 0, 0, 0], ["Nb", "1b", 0, 0, 0.5], ["Ni", "1c", 0.5, 0.5, 0], ["Ni", "1d", 0.5, 0.5, 0.5], ["Ni", "4i", 0, 0.5, 0.2518]], "relaxed_in": "r²SCAN", "starting_structure": "a guess, made by putting other elements into a known structure and scaling its cell"}, "values": {"plasma_frequency_eV": 2.57, "rms_fermi_velocity_1e5_m_per_s": 2.36, "resistivity_times_mean_free_path_1e-16_ohm_m2": 23.7, "lowest_plasma_frequency_eV": 1.58, "highest_plasma_frequency_eV": 2.94, "resistivity_times_mean_free_path_along_best_axis_1e-16_ohm_m2": 20.0, "resistivity_times_mean_free_path_along_worst_axis_1e-16_ohm_m2": 37.6, "spin_polarisation_of_current_percent": -8}, "ground_state": {"method": "r²SCAN", "program": "dft", "energy_above_hull_meV_per_atom": 6, "magnetic_order": "ferromagnetic"}, "notes_on_the_results": {"notes": ["The plasma frequency is 2.94 eV in the ab plane and 1.58 along c, with a root mean square of 2.57.", "The resistivity times λ is 20.0 × 10⁻¹⁶ Ω m² in the ab plane and 37.6 along c, with a harmonic mean of 23.7.", "The mean plasma frequency is 1.74 eV for the majority spin and 1.89 eV for the minority spin, which add in squares. In these sums the two spins have 0.05 and 0.49 states per eV and atom, with root-mean-square velocities of 5.45 and 1.82 × 10⁵ m/s. With one relaxation time, the current's spin polarisation is 8%, in favour of the minority spin.", "The remaining notes are on the crystal's structure and ground state.", "DFT often gives a metal weak moments that the real one lacks, so this one's may not be real."]}, "run_times": {"this_property": ["r²SCAN single point with band energies, 5 runs (8 atoms, 968 k-points, spin-polarised): from 7 s (bands at 90 k-points) to 17 s (bands at 500 k-points) on 16 vCPUs (AMD EPYC), summing to 62 s.", "BoltzTraP2, band interpolation and Boltzmann transport, 3 runs (8 atoms, 16 bands): from 7 s (90 irreducible k-points) to 10 s (500 irreducible k-points) on 4 vCPUs (Intel Xeon), summing to 26 s.", "Together these used 18 vCPU-minutes."]}}